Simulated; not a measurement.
{"formula": "LaY2TaO7", "space_group": "Cmcm", "property": "effective masses", "method": {"name": "r²SCAN without spin–orbit coupling or phonons, as the bare bands' conductivity masses, averaged over each edge's carriers at 300 K", "program": "The DFT code and BoltzTraP2 26.3.1", "known_error": "In our tests against HSE06 with spin–orbit coupling, r²SCAN's mean masses were 8% off for the electrons of 12 semiconductors and 13% off for the holes of nine, which were mostly too light."}, "notes": ["A carrier's mass is the harmonic mean over directions.", "The distance to the next band is the least at one k-point, among the states within 0.1 eV of the edge.", "Spin–orbit coupling on its heavy atoms can change the masses markedly.", "Coordinates of k are in the reciprocal axes of the conventional cell.", "The remaining notes are on the crystal's structure and ground state.", "In a wide-gap oxide of Ti, V, Nb, Ta, Mo or W, the gap in r²SCAN is typically 0 to 15% below the measured edge of absorption, by our tests."], "values": {"electron_mass_mₑ": 1.6, "electron_masses_by_direction_mₑ": {"along c": 0.84, "along b": 2.3, "along a": 4.2}, "electron_density_of_states_mass_mₑ": 3.5, "effective_density_of_conduction_states_at_300_K_per_cm3": 1.6e+20, "conduction_bottom_at": "Γ", "distance_to_the_next_conduction_band_eV": 0.0, "hole_mass_mₑ": 1.8, "hole_masses_by_direction_mₑ": {"along a": 0.98, "along c": 2.6, "along b": 3.6}, "hole_density_of_states_mass_mₑ": 2.1, "effective_density_of_valence_states_at_300_K_per_cm3": 7.6e+19, "valence_top_at": "zone-boundary point k = (0, 1, 0)", "distance_to_the_next_valence_band_eV": 0.12}, "structure": {"cell": {"a": 7.535, "b": 10.581, "c": 7.6}, "sites": [["La", "4a", 0, 0, 0], ["Y", "8g", 0.2333, 0.266, 0.25], ["Ta", "4b", 0, 0.5, 0], ["O", "4c", 0, 0.1451, 0.25], ["O", "4c", 0, 0.4384, 0.25], ["O", "4c", 0, 0.8614, 0.25], ["O", "16h", 0.1919, 0.3741, 0.5317]], "relaxed_in": "r²SCAN", "starting_structure": "a guess, made by putting other elements into another crystal's structure, and relaxing or resizing it with learned potentials"}, "ground_state": {"method": "r²SCAN", "program": "dft", "energy_above_hull_meV_per_atom": 0, "magnetic_order": "none"}, "run_times": {"this_property": ["r²SCAN single point with band energies, 5 runs (22 atoms, 36 k-points): from 10 s (bands at 42 k-points) to 37 s (bands at 320 k-points) on 16 vCPUs (AMD EPYC), summing to 2.2 min.", "r²SCAN single point with band energies (22 atoms, 36 k-points, bands at 6 k-points): 22 s on 4 vCPUs (AMD EPYC).", "BoltzTraP2, band interpolation and Boltzmann transport (22 atoms, 7 bands, 512 irreducible k-points): 13 s on 4 vCPUs (Intel Xeon).", "Together these used 38 vCPU-minutes."]}}